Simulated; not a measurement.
{"material": "Fm-3m PbS(100) on P-4m2 InGaP₂(100) [zincblende (110)]", "family": "junctions of semiconductors and insulators", "design": {"substrate": "InGaP2", "film": "PbS", "fit": 1}, "method": "One abrupt interface between two stoichiometric slabs in vacuum, at 0 K, with the film strained to the substrate. Indices are on the axes of each space group's standard setting. Each crystal was relaxed beforehand in r²SCAN+rVV10 in VASP. The learned potential PET-MAD ranked its faces and endings, and with D3 chose the arrangement, and but for magnetic metals and some other magnets set the film's thinning and inner displacements and each slab's far face, which DFT holds as they are. r²SCAN+rVV10 in our DFT code (PAW, 480 eV, dipole correction) relaxed up to 6 Å on each side of the interface, and the same atoms of each slab alone, for up to three pairs of endings. The values are those of the pair with the highest work of separation less the cost of its two cuts, which is the potential's less what the bare slabs gain in DFT. Band edges are those of the unstrained bulk crystals in HSE06, plus any spin–orbit shift, lined up by the atoms' potentials in each slab's middle, and followed to the interface along any field there. The spin–orbit shifts of PbS are HSE06's own, on that build. They're how far the whole zone's edges move, against the mean potential, when the coupling is turned on. The spin–orbit shifts of InGaP₂ are from r²SCAN in VASP.", "check_against_measurements": {"summary": "The valence offsets were compared with published measurements on 103 pairs, whatever face was measured, and the conduction offsets on 40, many of them derived from measured gaps. They were 0.91 and 0.93 eV off (root mean square). Half of the valence offsets were within 0.38 eV, but 19 missed by over 1 eV, and the worst by 3.9 eV. Sorted afterwards, those with a face that is said to be made neutral by a partly filled plane, or with a warning of a field, did no better than predicting no change, and those with a gap of over 6 eV were about 1.2 eV off. The work and the dipole are unchecked. About a fifth of the library was added after this comparison: most of its magnets, ordered alloys and semimetals, every crystal of over 24 atoms, and those with Pr, Nd or a noble gas.", "properties": {"valence offset": {"bar": "missed, with a mean error in a change of 0.92 eV, against a bar of 0.35 and 1.76 for predicting no change", "least_change_taken_as_resolved": "0.95 eV"}, "conduction offset": {"bar": "missed, with a mean error in a change of 0.70 eV, against a bar of 0.35 and 1.42 for predicting no change", "least_change_taken_as_resolved": "0.95 eV"}}}, "known_limit": "Our DFT code often warns that a k-mesh, which is shifted off Γ, lacks the crystal's symmetry. For 107 bulk crystals with that warning, the HSE06 gaps were within 0.1 eV of VASP's. Its effect on the slabs is untested.", "warnings": ["Under this face, InGaP₂'s ordered cell has planes with unlike shares of In and Ga, where a random alloy's are alike. So its bare levels and the values belong to this ordering and ending, and needn't be the alloy's.", "InGaP₂ is a small ordered cell, which stands for a crystal whose mixed atoms are usually disordered. Its gap and band edges may differ from a random one's by a few tenths of an eV.", "Nothing tests how far the two crystals would react in time, or whether this interface could be grown. Other faces, endings or oxygen contents can give very different values."], "caution": "Some of these results are doubtful; see the notes after them.", "substrate": {"formula": "InGaP2", "space_group": "P-4m2", "lattice_lengths_A": [3.985, 3.985, 5.709], "face": "(100)", "cells_in_the_ending": 1, "outer_planes_before_relaxing": "GaP, InP at 2.0 Å", "on_the_relaxed_bare_face": "each element's outermost atom lies at a depth of 0.0 Å for P, 0.7 Å for Ga and 2.1 Å for In", "hse06_gap_eV": 1.78, "r2scan_rvv10_gap_without_spin_orbit_coupling_eV": 1.39, "spin_orbit_coupling_included": true, "bare_ionisation_energy_eV": 5.76, "bare_electron_affinity_eV": 3.98}, "film": {"formula": "PbS", "space_group": "Fm-3m", "lattice_lengths_A": [5.944, 5.944, 5.944], "face": "(100)", "cells_in_the_ending": 1, "outer_planes_before_relaxing": "PbS, PbS at 3.0 Å", "on_the_relaxed_bare_face": "each element's outermost atom lies at a depth of 0.0 Å for Pb and 0.1 Å for S", "note": "The lattice lengths are the unstrained crystal's, and the bare levels the strained film's.", "hse06_gap_eV": 0.3, "r2scan_rvv10_gap_without_spin_orbit_coupling_eV": 0.59, "spin_orbit_coupling_included": true, "bare_ionisation_energy_eV": 4.29, "bare_electron_affinity_eV": 3.99}, "fit": "4 cells of PbS(100) on 3 of InGaP₂(100), with [001] along [001], in 68.2 Å² and 136 atoms; the film is strained by +0.5% and −4.0% in the plane and +0.7% along its normal", "values": {"valence_offset_eV": 0.28, "conduction_offset_eV": -1.2, "work_of_separation_J_per_m2": 0.47, "shortest_distance_across_A": 2.12, "interface_dipole_eV": -1.19, "alignment": "straddling (type I), with the lower conduction edge in PbS and the higher valence edge in PbS"}, "standard_errors": {"valence_offset_eV": 0.05, "conduction_offset_eV": 0.05, "interface_dipole_eV": 0.22, "shortest_distance_across_A": 0.26}, "definitions": {"valence_offset_eV": "The film's valence edge less the substrate's.", "conduction_offset_eV": "The film's conduction edge less the substrate's.", "work_of_separation_J_per_m2": "The energy to part the interface into two relaxed slabs, with the film still strained.", "shortest_distance_across_A": "The shortest distance between an atom of the substrate and one of the film.", "interface_dipole_eV": "How far joining raises the film's levels against the substrate's, from where a common vacuum level puts them.", "standard_errors": "Rough allowances for tied endings, a field in a slab, charge in r²SCAN's bands or a semimetal's gap on the k-mesh. They aren't statistical, and leave out the method's own error."}, "search": ["the learned potential PET-MAD, with D3's dispersion, relaxed 32 placings of 2 pairs of endings, and has a work of separation of 0.44 J/m² for this one", "InGaP₂ ends, before relaxing and in one cell of its face, in GaP, InP at 2.0 Å", "PbS ends, before relaxing and in one cell of its face, in PbS, PbS at 3.0 Å", "InGaP₂'s indices are on its ordered cell's axes, and its (100) is the (110) face of its parent zincblende"], "other_endings": ["in the same DFT with InGaP₂ ending in InP, GaP at 2.0 Å, which ranks 0.01 J/m² behind: valence offset +0.38 eV, conduction offset −1.10 eV, dipole −0.74 eV and work of separation 0.46 J/m², with a bare ionisation energy of 5.42 eV for InGaP₂ and S–In nearest across (its joined cell's furthest atom, of S, moved 0.49 Å)", "another pair of endings ties with the first, in this ranking or in the potential's alone, so its values could have come first"], "bonding": "shortest distance across 2.12 Å (S–P, the film's atom first); contacts within 1.17 times their covalent radii and 0.7 Å of both atoms' shortest: S–P 1.5 per nm² at 2.12 Å, S–Ga 2.9 per nm² at 2.33 Å, Pb–Ga 1.5 per nm² at 2.73 Å, Pb–P 2.9 per nm² at 2.77–2.81 Å", "structure": {"cell_A": [[0.0, 5.709, 0.0], [-11.954, 0.0, 0.0], [0.0, 0.0, 60.48]], "symbols": "In P Ga P In P Ga P In P Ga P In P Ga P In P Ga P In P Ga P In P Ga P In P Ga P In P Ga P In P Ga P In P Ga P In P Ga P In P Ga P In P Ga P In P Ga P In P Ga P In P Ga P In P Ga P Pb S Pb S Pb S Pb S Pb S Pb S Pb S Pb S Pb S Pb S Pb S Pb S Pb S Pb S Pb S Pb S Pb S Pb S Pb S Pb S Pb S Pb S Pb S Pb S Pb S Pb S Pb S Pb S Pb S Pb S Pb S Pb S", "substrate_atoms": 72, "positions_from_the_learned_potential_A": [[-7.98, 5.31, 7.82], [-5.98, 3.95, 7.25], [-5.98, 2.84, 9.36], [-7.97, 1.53, 9.39], [-7.97, 5.7, 11.42], [-5.98, 4.13, 11.39], [-5.98, 2.85, 13.39], [-7.97, 1.55, 13.39], [-7.97, 0.0, 15.38], [-5.98, 4.16, 15.38], [-5.98, 2.85, 17.37], [-7.97, 1.55, 17.37], [-7.97, 0.0, 19.37], [-5.98, 4.16, 19.37], [-5.98, 2.85, 21.36], [-7.97, 1.55, 21.36], [-7.97, 0.0, 23.35], [-5.98, 4.16, 23.35], [-5.99, 2.84, 25.32], [-7.97, 1.52, 25.42], [-7.96, 0.03, 27.5], [-5.99, 4.18, 27.29], [-5.78, 2.86, 29.19], [-7.95, 1.75, 29.5], [-3.99, 5.31, 7.82], [-2.0, 3.95, 7.25], [-1.99, 2.84, 9.36], [-3.98, 1.53, 9.39], [-3.98, 5.7, 11.42], [-1.99, 4.13, 11.39], [-1.99, 2.85, 13.39], [-3.98, 1.55, 13.39], [-3.98, 0.0, 15.38], [-1.99, 4.16, 15.38], [-1.99, 2.85, 17.37], [-3.98, 1.55, 17.37], [-3.98, 0.0, 19.37], [-1.99, 4.16, 19.37], [-1.99, 2.85, 21.36], [-3.98, 1.55, 21.36], [-3.98, 0.0, 23.35], [-1.99, 4.16, 23.35], [-1.98, 2.81, 25.26], [-4.0, 1.55, 25.35], [-3.96, 5.67, 27.32], [-1.98, 4.15, 27.16], [-2.0, 2.86, 29.11], [-3.91, 1.45, 29.36], [-0.01, 5.31, 7.82], [-9.97, 3.95, 7.25], [-9.96, 2.84, 9.36], [-11.95, 1.53, 9.39], [-11.95, 5.7, 11.42], [-9.96, 4.13, 11.39], [-9.96, 2.85, 13.39], [0.0, 1.55, 13.39], [0.0, 0.0, 15.38], [-9.96, 4.16, 15.38], [-9.96, 2.85, 17.37], [0.0, 1.55, 17.37], [0.0, 0.0, 19.37], [-9.96, 4.16, 19.37], [-9.96, 2.85, 21.36], [0.0, 1.55, 21.36], [0.0, 0.0, 23.35], [-9.96, 4.16, 23.35], [-9.95, 2.86, 25.34], [-11.93, 1.54, 25.36], [-0.02, 5.7, 27.36], [-9.95, 4.2, 27.32], [-10.12, 2.88, 29.23], [-0.08, 1.5, 29.4], [-5.09, 5.25, 53.23], [-5.07, 2.4, 53.15], [-5.08, 2.4, 50.37], [-5.08, 5.25, 50.43], [-5.08, 5.25, 47.26], [-5.08, 2.4, 47.26], [-5.08, 2.4, 44.27], [-5.08, 5.25, 44.27], [-5.08, 5.25, 41.28], [-5.08, 2.4, 41.28], [-5.08, 2.4, 38.28], [-5.08, 5.25, 38.28], [-4.97, 5.22, 35.42], [-5.1, 2.41, 35.39], [-4.42, 1.36, 32.11], [-5.3, 4.01, 31.16], [-11.06, 5.25, 53.23], [-11.05, 2.4, 53.15], [-11.05, 2.4, 50.37], [-11.05, 5.25, 50.43], [-11.06, 5.25, 47.26], [-11.06, 2.4, 47.26], [-11.06, 2.4, 44.27], [-11.06, 5.25, 44.27], [-11.06, 5.25, 41.28], [-11.06, 2.4, 41.28], [-11.06, 2.4, 38.28], [-11.06, 5.25, 38.28], [-11.1, 5.22, 35.41], [-11.0, 2.42, 35.41], [-11.42, 1.5, 32.11], [-10.47, 3.98, 31.26], [-8.07, 2.39, 53.23], [-8.06, 5.25, 53.15], [-8.07, 5.25, 50.37], [-8.06, 2.4, 50.43], [-8.07, 2.4, 47.26], [-8.07, 5.25, 47.26], [-8.07, 5.25, 44.27], [-8.07, 2.4, 44.27], [-8.07, 2.4, 41.28], [-8.07, 5.25, 41.28], [-8.07, 5.25, 38.28], [-8.07, 2.4, 38.28], [-8.06, 2.32, 35.44], [-8.2, 5.25, 35.31], [-7.94, 4.18, 32.37], [-7.93, 1.17, 31.52], [-2.1, 2.39, 53.23], [-2.08, 5.25, 53.15], [-2.09, 5.25, 50.37], [-2.09, 2.4, 50.43], [-2.09, 2.4, 47.26], [-2.09, 5.25, 47.26], [-2.09, 5.25, 44.27], [-2.09, 2.4, 44.27], [-2.09, 2.4, 41.28], [-2.09, 5.25, 41.28], [-2.09, 5.25, 38.28], [-2.09, 2.4, 38.28], [-2.08, 2.45, 35.33], [-2.18, 5.29, 35.42], [-2.48, 4.72, 31.06], [-1.97, 2.55, 32.56]], "relaxed_positions_A": [[-7.98, 5.31, 7.82], [-5.98, 3.95, 7.25], [-5.98, 2.84, 9.36], [-7.97, 1.53, 9.39], [-7.97, 5.7, 11.42], [-5.98, 4.13, 11.39], [-5.98, 2.85, 13.39], [-7.97, 1.55, 13.39], [-7.97, 0.0, 15.38], [-5.98, 4.16, 15.38], [-5.98, 2.85, 17.37], [-7.97, 1.55, 17.37], [-7.97, 0.0, 19.37], [-5.98, 4.16, 19.37], [-5.98, 2.85, 21.36], [-7.97, 1.55, 21.36], [-7.97, 0.0, 23.35], [-5.98, 4.16, 23.35], [-5.99, 2.85, 25.32], [-7.97, 1.52, 25.42], [-7.96, 0.04, 27.5], [-5.99, 4.19, 27.28], [-5.81, 2.86, 29.2], [-7.96, 1.74, 29.5], [-3.99, 5.31, 7.82], [-2.0, 3.95, 7.25], [-1.99, 2.84, 9.36], [-3.98, 1.53, 9.39], [-3.98, 5.7, 11.42], [-1.99, 4.13, 11.39], [-1.99, 2.85, 13.39], [-3.98, 1.55, 13.39], [-3.98, 0.0, 15.38], [-1.99, 4.16, 15.38], [-1.99, 2.85, 17.37], [-3.98, 1.55, 17.37], [-3.98, 0.0, 19.37], [-1.99, 4.16, 19.37], [-1.99, 2.85, 21.36], [-3.98, 1.55, 21.36], [-3.98, 0.0, 23.35], [-1.99, 4.16, 23.35], [-1.98, 2.81, 25.27], [-3.99, 1.55, 25.35], [-3.95, 5.67, 27.33], [-1.98, 4.13, 27.18], [-2.01, 2.89, 29.17], [-3.93, 1.46, 29.35], [-0.01, 5.31, 7.82], [-9.97, 3.95, 7.25], [-9.96, 2.84, 9.36], [-11.95, 1.53, 9.39], [-11.95, 5.7, 11.42], [-9.96, 4.13, 11.39], [-9.96, 2.85, 13.39], [0.0, 1.55, 13.39], [0.0, 0.0, 15.38], [-9.96, 4.16, 15.38], [-9.96, 2.85, 17.37], [0.0, 1.55, 17.37], [0.0, 0.0, 19.37], [-9.96, 4.16, 19.37], [-9.96, 2.85, 21.36], [0.0, 1.55, 21.36], [0.0, 0.0, 23.35], [-9.96, 4.16, 23.35], [-9.95, 2.86, 25.34], [-11.93, 1.54, 25.37], [-0.03, 5.7, 27.39], [-9.95, 4.21, 27.31], [-10.11, 2.89, 29.24], [-0.07, 1.51, 29.4], [-5.09, 5.25, 53.23], [-5.08, 2.4, 53.15], [-5.09, 2.4, 50.36], [-5.08, 5.26, 50.42], [-5.09, 5.26, 47.26], [-5.09, 2.4, 47.26], [-5.09, 2.4, 44.26], [-5.09, 5.26, 44.26], [-5.09, 5.26, 41.27], [-5.09, 2.4, 41.27], [-5.09, 2.4, 38.28], [-5.09, 5.26, 38.28], [-4.97, 5.23, 35.4], [-5.15, 2.41, 35.39], [-4.44, 1.36, 32.11], [-5.33, 4.02, 31.16], [-11.07, 5.25, 53.23], [-11.06, 2.4, 53.15], [-11.06, 2.4, 50.36], [-11.06, 5.26, 50.42], [-11.07, 5.26, 47.26], [-11.07, 2.4, 47.26], [-11.07, 2.4, 44.26], [-11.07, 5.26, 44.26], [-11.07, 5.26, 41.27], [-11.07, 2.4, 41.27], [-11.07, 2.4, 38.28], [-11.07, 5.26, 38.28], [-11.13, 5.23, 35.4], [-11.05, 2.42, 35.41], [-11.41, 1.45, 32.1], [-10.48, 3.97, 31.27], [-8.08, 2.4, 53.23], [-8.07, 5.26, 53.15], [-8.07, 5.26, 50.36], [-8.07, 2.4, 50.42], [-8.08, 2.4, 47.26], [-8.08, 5.26, 47.26], [-8.08, 5.26, 44.26], [-8.08, 2.4, 44.26], [-8.08, 2.4, 41.27], [-8.08, 5.26, 41.27], [-8.08, 5.26, 38.28], [-8.08, 2.4, 38.28], [-8.06, 2.32, 35.44], [-8.12, 5.25, 35.34], [-7.94, 4.19, 32.4], [-7.93, 1.17, 31.54], [-2.11, 2.4, 53.23], [-2.09, 5.26, 53.15], [-2.1, 5.26, 50.36], [-2.09, 2.4, 50.42], [-2.1, 2.4, 47.26], [-2.1, 5.26, 47.26], [-2.1, 5.26, 44.26], [-2.1, 2.4, 44.26], [-2.1, 2.4, 41.27], [-2.1, 5.26, 41.27], [-2.1, 5.26, 38.28], [-2.1, 2.4, 38.28], [-2.07, 2.45, 35.33], [-2.12, 5.29, 35.41], [-2.48, 4.71, 31.14], [-1.96, 2.51, 32.59]], "largest_force_eV_per_A": 0.039}, "notes_on_the_results": {"warnings": ["Spin–orbit coupling may close or invert PbS's gap, so its edges may be out by a few tenths of an eV.", "The joined cell has rearranged, moving an atom of S in PbS by 1.7 Å, and another search could end elsewhere.", "The crystals have begun to react or mix, and the values include that. These atoms have lost at least half of their shortest bonds to their own crystal, and are bonded to the other: 1 Pb of PbS (from S to Ga).", "The comparison with measurements had no search of the whole zone, and took every spin–orbit shift from r²SCAN, so it doesn't test how the edges of PbS are found here."]}, "run_times": ["structure search with the learned potential PET-MAD and D3 (136 atoms): 201 s on 16 vCPUs (Intel Xeon).", "r²SCAN+rVV10 potentials and edges of a bulk crystal in our DFT code, 2 runs (2 to 4 atoms): 5 s each on 16 vCPUs (AMD EPYC).", "HSE06 band edges of a bulk crystal in our DFT code, 2 runs (2 to 4 atoms): 8 s each on 16 vCPUs (AMD EPYC).", "r²SCAN+rVV10 relaxation of a slab in our DFT code, 5 runs (64 to 136 atoms): 45 to 327 s each on 16 vCPUs (AMD EPYC).", "r²SCAN+rVV10 single point of a slab in our DFT code, 5 runs (64 to 136 atoms): 40 to 159 s each on 16 vCPUs (AMD EPYC).", "HSE06 band edges of InGaP₂, at listed points and over the zone, in our DFT code (4 atoms): 10 s on 16 vCPUs (Intel Xeon).", "HSE06 band edges of PbS, at listed points and over the zone, in our DFT code (2 atoms): 9 s on 16 vCPUs (AMD EPYC).", "HSE06 band edges of PbS over the zone, without and with spin–orbit coupling, each started from r²SCAN, in our DFT code (2 atoms): 54 s on 16 vCPUs (Intel Xeon)."]}